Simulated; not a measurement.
{"material": "I4₁/amd Sn(100) on P2₁2₁2 As₂SO₆(001)", "family": "metals on semiconductors and insulators", "design": {"substrate": "As2SO6", "film": "Sn", "fit": 1}, "method": "One abrupt interface between two stoichiometric slabs in vacuum, at 0 K, with the film strained to the substrate. Indices are on the axes of each space group's standard setting. Each crystal was relaxed beforehand in r²SCAN+rVV10 in VASP. The learned potential PET-MAD ranked its faces and endings, and with D3 chose the arrangement, and but for magnetic metals and some other magnets set the film's thinning and inner displacements and each slab's far face, which DFT holds as they are. r²SCAN+rVV10 in our DFT code (PAW, 480 eV, dipole correction) relaxed up to 6 Å on each side of the interface, and the same atoms of each slab alone, for up to three pairs of endings. The values are those of the pair with the highest work of separation less the cost of its two cuts, which is the potential's less what the bare slabs gain in DFT. Band edges are those of the unstrained bulk crystals in HSE06, plus any spin–orbit shift from r²SCAN in VASP, lined up by the atoms' potentials in each slab's middle, and followed to the interface along any field there.", "check_against_measurements": {"summary": "The barriers were compared with published measurements on 249 pairs, whatever face was measured and with a pair's two barriers related by its measured gap, and were 0.45 eV off for electrons and 0.53 for holes (root mean square), with the largest misses on wide gaps. Their differences between two substrates under one metal beat predicting none, though for electrons only narrowly without the gaps of over 5 eV, but those between two metals on one substrate didn't: they were 0.44 eV off against 0.38, though 70% of those measured at 0.2 eV or more had the right sign. The works were compared with those of 62 pairs, mostly from liquid drops on ceramics or glass and then raised by 28% (the median by which the solid metals' calculated surface energies exceed their liquids' measured surface tensions), and were 0.76 J/m² too high on average, most of all on nitrides, SiC and diamond, and their differences were worse than predicting none (1.04 against 0.54 J/m²). The dipole is unchecked. Where two metals' barriers were calculated to differ by 0.65 eV or more, the measured difference was typically a third of that, so a ranking of metals is the calculation's, and may not hold in real contacts. The 25 electron barriers that were calculated at 0.6 eV or less, with 1.5 eV or more for holes, were 0.5 eV too low on average. About a fifth of the library was added after this comparison: most of its magnets, ordered alloys and semimetals, every crystal of over 24 atoms, and those with Pr, Nd or a noble gas. Eleven electron barriers with those metals, seven of them Cr's, were then 0.77 eV off, or 0.43 without Cr on BN, which was 2.2 eV too low. Three more were stopped unfinished.", "properties": {"electron barrier": {"bar": "missed, with an error in a change of substrate of 0.63 eV, against a bar of 0.40 and 1.31 for predicting no change", "least_change_taken_as_resolved": "0.65 eV"}, "hole barrier": {"bar": "missed, with an error in a change of substrate of 0.80 eV, against a bar of 0.40 and 1.71 for predicting no change", "least_change_taken_as_resolved": "0.8 eV"}}, "failed": {"a barrier's change between two metals on one substrate": "an error of 0.44 eV, against a bar of 0.40 and 0.38 for predicting no change", "work of separation": "an error in a change of 1.04 J/m², against a bar of 0.45 and 0.54 for predicting no change"}}, "known_limit": "Against measurements of liquid metals on crystals with a gap, this method's works of separation did worse than predicting no change. They are those of ideal, clean faces, and can be many times the measured ones, above all on diamond, SiC and nitrides.", "warnings": ["Nothing tests how far the two crystals would react in time, or whether this interface could be grown. Other faces, endings or oxygen contents can give very different values."], "caution": "Some of these results are doubtful; see the notes after them.", "substrate": {"formula": "As2SO6", "space_group": "P2_12_12", "lattice_lengths_A": [4.614, 11.477, 4.665], "face": "(001)", "cells_in_the_ending": 1, "outer_planes_before_relaxing": "O₂, As₂S at 0.8 Å, O₂ at 1.1 Å, O₄ at 1.7 Å", "on_the_relaxed_bare_face": "each element's outermost atom lies at a depth of 0.0 Å for O, 0.8 Å for S and 0.8 Å for As", "hse06_gap_eV": 5.72, "r2scan_rvv10_gap_without_spin_orbit_coupling_eV": 4.84, "spin_orbit_coupling_included": true, "bare_ionisation_energy_eV": 7.84, "bare_electron_affinity_eV": 2.12}, "film": {"formula": "Sn", "space_group": "I4_1/amd", "lattice_lengths_A": [5.836, 5.836, 3.185], "face": "(100)", "cells_in_the_ending": 1, "outer_planes_before_relaxing": "Sn₂, Sn₂ at 2.9 Å", "note": "The lattice lengths are the unstrained crystal's, and the bare levels the strained film's.", "bare_work_function_eV": 4.07}, "fit": "6 cells of Sn(100) on 2 of As₂SO₆(001), with [001] along [100], in 105.9 Å² and 192 atoms; the film is strained by −1.7% and −3.4% in the plane and +1.9% along its normal", "values": {"electron_barrier_eV": 2.04, "hole_barrier_eV": 3.68, "work_of_separation_J_per_m2": 0.28, "shortest_distance_across_A": 3.05, "interface_dipole_eV": -0.09}, "standard_errors": {}, "definitions": {"electron_barrier_eV": "The substrate's conduction edge less the Fermi level.", "hole_barrier_eV": "The Fermi level less the substrate's valence edge.", "work_of_separation_J_per_m2": "The energy to part the interface into two relaxed slabs, with the film still strained.", "shortest_distance_across_A": "The shortest distance between an atom of the substrate and one of the film.", "interface_dipole_eV": "How far joining raises the film's levels against the substrate's, from where a common vacuum level puts them."}, "search": ["the learned potential PET-MAD, with D3's dispersion, relaxed 32 placings, and has a work of separation of 0.25 J/m² for this one", "As₂SO₆ ends, before relaxing and in one cell of its face, in O₂, As₂S at 0.8 Å, O₂ at 1.1 Å, O₄ at 1.7 Å", "Sn ends, before relaxing and in one cell of its face, in Sn₂, Sn₂ at 2.9 Å"], "other_endings": [], "bonding": "shortest distance across 3.05 Å (Sn–O, the film's atom first); contacts within 1.17 times their covalent radii and 0.7 Å of both atoms' shortest: none", "structure": {"cell_A": [[9.228, 0.0, 0.0], [0.0, 11.477, 0.0], [0.0, 0.0, 43.2]], "symbols": "O O S As As O O O O O O O O As As S O O O O S As As O O O O O O O O As As S O O O O S As As O O O O O O O O As As S O O O O S As As O O O O O O O O As As S O O O O S As As O O O O O O O O As As S O O O O S As As O O O O O O O O As As S O O O O S As As O O O O O O O O As As S O O O O S As As O O O O O O O O As As S O O Sn Sn Sn Sn Sn Sn Sn Sn Sn Sn Sn Sn Sn Sn Sn Sn Sn Sn Sn Sn Sn Sn Sn Sn Sn Sn Sn Sn Sn Sn Sn Sn Sn Sn Sn Sn Sn Sn Sn Sn Sn Sn Sn Sn Sn Sn Sn Sn", "substrate_atoms": 144, "positions_from_the_learned_potential_A": [[2.85, 4.64, 7.03], [1.69, 6.8, 7.02], [2.29, 5.74, 7.78], [3.34, 2.29, 7.81], [1.27, 9.22, 7.81], [0.4, 2.79, 8.08], [4.21, 8.74, 8.07], [3.41, 6.27, 8.69], [1.24, 5.24, 8.78], [1.09, 10.94, 8.66], [3.56, 0.54, 8.63], [2.7, 2.99, 9.32], [1.91, 8.48, 9.3], [1.04, 3.54, 9.59], [3.58, 7.93, 9.56], [0.0, 0.01, 9.59], [0.57, 1.08, 10.38], [4.02, 10.43, 10.38], [2.89, 4.67, 11.69], [1.73, 6.8, 11.69], [2.31, 5.74, 12.47], [3.38, 2.21, 12.54], [1.23, 9.27, 12.54], [0.43, 2.75, 12.81], [4.18, 8.73, 12.81], [3.38, 6.26, 13.41], [1.23, 5.21, 13.41], [1.08, 10.95, 13.44], [3.54, 0.53, 13.44], [2.74, 2.99, 14.03], [1.87, 8.48, 14.03], [1.08, 3.53, 14.31], [3.54, 7.95, 14.31], [0.0, 0.0, 14.37], [0.58, 1.07, 15.15], [4.04, 10.41, 15.15], [2.88, 4.67, 16.35], [1.73, 6.81, 16.35], [2.31, 5.74, 17.13], [3.38, 2.21, 17.2], [1.23, 9.27, 17.2], [0.43, 2.75, 17.48], [4.18, 8.73, 17.48], [3.38, 6.26, 18.07], [1.23, 5.21, 18.07], [1.08, 10.95, 18.1], [3.54, 0.53, 18.1], [2.74, 2.99, 18.69], [1.87, 8.48, 18.69], [1.08, 3.53, 18.97], [3.54, 7.95, 18.97], [0.0, 0.0, 19.04], [0.59, 1.07, 19.82], [4.03, 10.4, 19.82], [2.83, 4.63, 21.15], [1.69, 6.79, 21.17], [2.31, 5.73, 21.93], [3.36, 2.26, 21.93], [1.31, 9.28, 22.0], [0.41, 2.81, 22.2], [4.23, 8.75, 22.2], [3.47, 6.26, 22.78], [1.31, 5.24, 22.98], [1.18, 10.91, 23.01], [3.61, 0.53, 22.74], [2.71, 2.96, 23.47], [1.95, 8.43, 23.46], [1.04, 3.49, 23.72], [3.64, 7.94, 23.67], [0.01, 0.03, 23.78], [0.53, 1.15, 24.55], [4.09, 10.43, 24.49], [7.46, 4.64, 7.03], [6.31, 6.8, 7.02], [6.91, 5.74, 7.78], [7.96, 2.29, 7.81], [5.88, 9.22, 7.81], [5.01, 2.79, 8.08], [8.82, 8.74, 8.07], [8.02, 6.27, 8.69], [5.86, 5.24, 8.78], [5.7, 10.94, 8.66], [8.17, 0.54, 8.63], [7.31, 2.99, 9.32], [6.53, 8.48, 9.3], [5.65, 3.54, 9.59], [8.19, 7.93, 9.56], [4.62, 0.01, 9.59], [5.19, 1.08, 10.38], [8.63, 10.43, 10.38], [7.5, 4.67, 11.69], [6.34, 6.8, 11.69], [6.92, 5.74, 12.47], [8.0, 2.21, 12.54], [5.84, 9.27, 12.54], [5.05, 2.75, 12.81], [8.79, 8.73, 12.81], [8.0, 6.26, 13.41], [5.84, 5.21, 13.41], [5.69, 10.95, 13.44], [8.15, 0.53, 13.44], [7.35, 2.99, 14.03], [6.49, 8.48, 14.03], [5.69, 3.53, 14.31], [8.15, 7.95, 14.31], [4.61, 0.0, 14.37], [5.19, 1.07, 15.15], [8.65, 10.41, 15.15], [7.5, 4.67, 16.35], [6.34, 6.81, 16.35], [6.92, 5.74, 17.13], [8.0, 2.21, 17.2], [5.84, 9.27, 17.2], [5.05, 2.75, 17.48], [8.79, 8.73, 17.48], [8.0, 6.26, 18.07], [5.84, 5.21, 18.07], [5.69, 10.95, 18.1], [8.15, 0.53, 18.1], [7.35, 2.99, 18.69], [6.49, 8.48, 18.69], [5.69, 3.53, 18.97], [8.15, 7.95, 18.97], [4.61, 0.0, 19.04], [5.19, 1.07, 19.83], [8.64, 10.42, 19.83], [7.44, 4.62, 21.18], [6.23, 6.73, 21.18], [6.9, 5.71, 21.96], [7.99, 2.24, 21.92], [5.91, 9.23, 21.9], [5.01, 2.82, 22.19], [8.86, 8.8, 22.26], [8.08, 6.31, 22.75], [5.96, 5.22, 23.05], [5.77, 10.93, 22.77], [8.27, 0.49, 22.72], [7.34, 2.92, 23.47], [6.54, 8.47, 23.43], [5.67, 3.44, 23.74], [8.2, 7.96, 23.69], [4.67, 0.0, 23.68], [5.27, 1.08, 24.45], [8.59, 10.5, 24.6], [6.0, 5.2, 36.18], [3.99, 8.07, 36.18], [4.52, 8.07, 33.21], [5.48, 5.2, 33.21], [5.98, 5.18, 30.23], [3.94, 8.04, 30.3], [4.45, 8.06, 27.39], [5.55, 5.21, 27.26], [6.0, 10.94, 36.18], [3.99, 2.33, 36.18], [4.52, 2.33, 33.21], [5.48, 10.93, 33.21], [6.15, 10.93, 30.26], [3.92, 2.35, 30.29], [4.48, 2.32, 27.37], [5.26, 10.92, 27.39], [9.08, 5.2, 36.18], [7.07, 8.07, 36.18], [7.6, 8.07, 33.21], [8.55, 5.2, 33.21], [9.05, 5.2, 30.23], [7.02, 8.05, 30.25], [7.52, 8.02, 27.32], [8.65, 5.22, 27.26], [9.08, 10.94, 36.18], [7.07, 2.33, 36.18], [7.6, 2.33, 33.21], [8.55, 10.93, 33.21], [9.2, 10.93, 30.24], [7.03, 2.34, 30.17], [7.58, 2.37, 27.2], [8.29, 10.91, 27.23], [2.92, 5.2, 36.18], [0.92, 8.07, 36.18], [1.44, 8.07, 33.21], [2.4, 5.2, 33.21], [2.89, 5.2, 30.2], [0.88, 8.05, 30.19], [1.39, 8.04, 27.21], [2.49, 5.19, 27.21], [2.92, 10.94, 36.18], [0.92, 2.33, 36.18], [1.44, 2.33, 33.21], [2.4, 10.93, 33.21], [3.06, 10.94, 30.27], [0.85, 2.35, 30.29], [1.43, 2.35, 27.39], [2.15, 10.94, 27.4]], "relaxed_positions_A": [[2.85, 4.64, 7.03], [1.69, 6.8, 7.02], [2.29, 5.74, 7.78], [3.34, 2.29, 7.81], [1.27, 9.22, 7.81], [0.4, 2.79, 8.08], [4.21, 8.74, 8.07], [3.41, 6.27, 8.69], [1.24, 5.24, 8.78], [1.09, 10.94, 8.66], [3.56, 0.54, 8.63], [2.7, 2.99, 9.32], [1.91, 8.48, 9.3], [1.04, 3.54, 9.59], [3.58, 7.93, 9.56], [0.0, 0.01, 9.59], [0.57, 1.08, 10.38], [4.02, 10.43, 10.38], [2.89, 4.67, 11.69], [1.73, 6.8, 11.69], [2.31, 5.74, 12.47], [3.38, 2.21, 12.54], [1.23, 9.27, 12.54], [0.43, 2.75, 12.81], [4.18, 8.73, 12.81], [3.38, 6.26, 13.41], [1.23, 5.21, 13.41], [1.08, 10.95, 13.44], [3.54, 0.53, 13.44], [2.74, 2.99, 14.03], [1.87, 8.48, 14.03], [1.08, 3.53, 14.31], [3.54, 7.95, 14.31], [0.0, 0.0, 14.37], [0.58, 1.07, 15.15], [4.04, 10.41, 15.15], [2.88, 4.67, 16.35], [1.73, 6.81, 16.35], [2.31, 5.74, 17.13], [3.38, 2.21, 17.2], [1.23, 9.27, 17.2], [0.43, 2.75, 17.48], [4.18, 8.73, 17.48], [3.38, 6.26, 18.07], [1.23, 5.21, 18.07], [1.08, 10.95, 18.1], [3.54, 0.53, 18.1], [2.74, 2.99, 18.69], [1.87, 8.48, 18.69], [1.08, 3.53, 18.97], [3.54, 7.95, 18.97], [0.0, 0.0, 19.04], [0.58, 1.07, 19.82], [4.03, 10.41, 19.82], [2.88, 4.64, 21.08], [1.74, 6.79, 21.08], [2.31, 5.72, 21.86], [3.38, 2.22, 21.91], [1.27, 9.21, 21.89], [0.43, 2.77, 22.17], [4.23, 8.67, 22.17], [3.4, 6.24, 22.8], [1.24, 5.2, 22.81], [1.1, 10.92, 22.7], [3.54, 0.52, 22.75], [2.72, 2.97, 23.42], [1.92, 8.48, 23.41], [1.06, 3.49, 23.69], [3.58, 7.94, 23.67], [0.02, -0.02, 23.64], [0.61, 1.05, 24.41], [4.09, 10.36, 24.41], [7.46, 4.64, 7.03], [6.31, 6.8, 7.02], [6.91, 5.74, 7.78], [7.96, 2.29, 7.81], [5.88, 9.22, 7.81], [5.01, 2.79, 8.08], [8.82, 8.74, 8.07], [8.02, 6.27, 8.69], [5.86, 5.24, 8.78], [5.7, 10.94, 8.66], [8.17, 0.54, 8.63], [7.31, 2.99, 9.32], [6.53, 8.48, 9.3], [5.65, 3.54, 9.59], [8.19, 7.93, 9.56], [4.62, 0.01, 9.59], [5.19, 1.08, 10.38], [8.63, 10.43, 10.38], [7.5, 4.67, 11.69], [6.34, 6.8, 11.69], [6.92, 5.74, 12.47], [8.0, 2.21, 12.54], [5.84, 9.27, 12.54], [5.05, 2.75, 12.81], [8.79, 8.73, 12.81], [8.0, 6.26, 13.41], [5.84, 5.21, 13.41], [5.69, 10.95, 13.44], [8.15, 0.53, 13.44], [7.35, 2.99, 14.03], [6.49, 8.48, 14.03], [5.69, 3.53, 14.31], [8.15, 7.95, 14.31], [4.61, 0.0, 14.37], [5.19, 1.07, 15.15], [8.65, 10.41, 15.15], [7.5, 4.67, 16.35], [6.34, 6.81, 16.35], [6.92, 5.74, 17.13], [8.0, 2.21, 17.2], [5.84, 9.27, 17.2], [5.05, 2.75, 17.48], [8.79, 8.73, 17.48], [8.0, 6.26, 18.07], [5.84, 5.21, 18.07], [5.69, 10.95, 18.1], [8.15, 0.53, 18.1], [7.35, 2.99, 18.69], [6.49, 8.48, 18.69], [5.69, 3.53, 18.97], [8.15, 7.95, 18.97], [4.61, 0.0, 19.04], [5.19, 1.07, 19.82], [8.65, 10.41, 19.82], [7.5, 4.65, 21.15], [6.34, 6.77, 21.16], [6.92, 5.71, 21.95], [8.0, 2.23, 21.89], [5.89, 9.2, 21.89], [5.04, 2.77, 22.19], [8.84, 8.68, 22.17], [8.0, 6.26, 22.88], [5.86, 5.19, 22.92], [5.7, 10.93, 22.65], [8.18, 0.51, 22.7], [7.36, 2.94, 23.43], [6.54, 8.51, 23.43], [5.69, 3.44, 23.71], [8.2, 7.99, 23.7], [4.65, -0.03, 23.64], [5.27, 1.03, 24.41], [8.67, 10.39, 24.43], [5.97, 5.27, 36.24], [3.96, 8.14, 36.25], [4.49, 8.14, 33.28], [5.45, 5.27, 33.28], [5.57, 5.27, 30.25], [4.33, 8.12, 30.32], [4.52, 8.16, 27.43], [5.45, 5.3, 27.32], [5.97, 11.01, 36.24], [3.96, 2.4, 36.25], [4.49, 2.4, 33.28], [5.45, 11.0, 33.28], [5.58, 11.01, 30.31], [4.33, 2.43, 30.32], [4.52, 2.42, 27.43], [5.4, 11.02, 27.42], [9.05, 5.27, 36.24], [7.04, 8.14, 36.25], [7.57, 8.14, 33.28], [8.52, 5.27, 33.28], [8.67, 5.27, 30.21], [7.42, 8.17, 30.22], [7.6, 8.14, 27.32], [8.58, 5.28, 27.27], [9.05, 11.01, 36.24], [7.04, 2.4, 36.25], [7.57, 2.4, 33.28], [8.52, 11.0, 33.28], [8.68, 11.01, 30.32], [7.42, 2.37, 30.18], [7.61, 2.41, 27.25], [8.47, 11.02, 27.4], [2.89, 5.27, 36.24], [0.89, 8.14, 36.25], [1.42, 8.14, 33.28], [2.37, 5.27, 33.28], [2.49, 5.28, 29.61], [1.27, 8.1, 30.26], [1.47, 8.12, 27.34], [2.33, 5.3, 26.56], [2.89, 11.01, 36.24], [0.89, 2.4, 36.25], [1.42, 2.4, 33.28], [2.37, 11.0, 33.28], [2.49, 11.01, 30.16], [1.27, 2.46, 30.3], [1.47, 2.47, 27.39], [2.3, 11.04, 27.23]], "largest_force_eV_per_A": 0.234}, "notes_on_the_results": {"warnings": ["In the joined cell, through much of the slab of Sn, some distances between neighbours have changed by about 0.4 Å beyond any strain, so it may no longer have the structure that is named."]}, "run_times": ["structure search with the learned potential PET-MAD and D3 (192 atoms): 904 s on 16 vCPUs (AMD EPYC).", "r²SCAN+rVV10 potentials and edges of a bulk crystal in our DFT code (18 atoms): 10 s on 16 vCPUs (Intel Xeon).", "HSE06 band edges of a bulk crystal in our DFT code (18 atoms): 16 s on 16 vCPUs (AMD EPYC).", "r²SCAN+rVV10 relaxation of a slab in our DFT code, 3 runs (48 to 192 atoms): 161 to 1,693 s each on 16 vCPUs (AMD EPYC, Intel Xeon).", "r²SCAN+rVV10 single point of a slab in our DFT code (192 atoms): 262 s on 60 vCPUs (Intel Xeon).", "r²SCAN+rVV10 single point of a slab in our DFT code, 2 runs (48 to 144 atoms): 68 to 245 s each on 16 vCPUs (AMD EPYC, Intel Xeon)."]}